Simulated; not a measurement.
{"series": "Pt clusters on bare monoclinic HfO₂(-111)", "what_changes": "the number of atoms", "about": "These values are gathered from the members' own records, and the series may have further members that aren't given here. A pair of members is compared in the methods that have both. The methods disagree on it if two put it in opposite orders, each by more than any stated margin, and it's otherwise too close to tell if one is within that margin. Signs are counted likewise. A percentage is null where the mean size is within the margin. Agreement between methods doesn't show that they're right.", "quantities": [{"quantity": "binding of the last atom, against a lone adatom, in eV", "methods_and_checks": ["Slab DFT in our DFT code, on the lowest flat and heaped clusters that a search with learned potentials and DFT found. Each semilocal method relaxed those, and any hybrid's or VASP's values are single points. A positive binding is a gain. One that breaks or much stretches a bond of the slab counts as reacted, and is used only where no other was found, or where most clusters react. A cluster is heaped if an atom sits on top of others, or stands over 1.2 Å above one and clearly further from the slab, so an upright one counts. Any other is called flat, and can be tilted, puckered or even three-dimensional. Either may be a saddle. This method missed our own marks against measurements. In r²SCAN+rVV10, dimers' binding on metals had a median error of 47% (0.09 eV; always guessing the measured median gives 34%), too strong in 6 of 14, with the right sign in 10 of 11 changes over 0.1 eV. Lone atoms' binding, nearly all on metals, had a median error of 26% (0.53 eV; always guessing the measured median gives 15%), too strong in 21 of 26, with the right sign in 48 of 62 changes over 0.1 eV. Whether the flat cluster of six is the lower gave the observed wetting in 50 of 59 pairs, and wrongly said 'wets' in 9 and 'does not wet' in 0, while guessing that metals alone are wetted gets 50. No nitride, silica or passivated face was among these. The search can miss a form's lowest cluster, and the slab, its mesh or a sheet's cell can be too small. A search of twice the effort from another seed, on 25 random pairs whose surface mostly stays intact, ended over 0.1 eV lower for 8 of 129 structures and as much higher for 1 (by at most 1.2 eV, or 11% of that one's binding against free atoms). It found 6 forms that the first hadn't, and missed 3. With a denser mesh (and a metal one layer thicker) or a wider sheet, the binding per atom of 12 clusters of four against free atoms moved by at most 0.09 eV (2%). Heaped less flat moved by at most 0.11 eV (10% of its mean size), but for one case whose new search missed the lowest heap, by 2.0 eV."], "members": [{"member": "2 atoms", "note": "Its own record lists doubts.", "r²SCAN+rVV10": 1.55, "PBEsol": 1.15, "rev-vdW-DF2": 1.12, "HSE06+D3(BJ)": 1.36}, {"member": "3 atoms", "note": "Its own record lists doubts.", "r²SCAN+rVV10": 1.83, "PBEsol": 2.15, "rev-vdW-DF2": 2.08}, {"member": "4 atoms", "note": "Its own record lists doubts.", "r²SCAN+rVV10": 1.89, "PBEsol": 1.93, "rev-vdW-DF2": 1.74}, {"member": "5 atoms", "note": "Its flat form's atoms differ in height by 0.9 Å, so that form isn't a level layer. Its own record lists doubts.", "r²SCAN+rVV10": 1.56, "PBEsol": 1.45, "rev-vdW-DF2": 1.52}, {"member": "6 atoms", "note": "Its flat form's atoms differ in height by 0.9 Å, so that form isn't a level layer. A reacted structure lies 0.4 eV lower in r²SCAN+rVV10. Its own record lists doubts.", "r²SCAN+rVV10": 1.44, "PBEsol": 1.42, "rev-vdW-DF2": 1.31}], "agreement": {"margin": 0.05, "all methods": {"on_each_member's_sign": {"agree": 5, "disagree": 0}, "on_each_pair's_order": {"agree": 6, "disagree": 2, "too_close_to_tell": 2}}, "PBEsol against r²SCAN+rVV10": {"on_each_member's_sign": {"agree": 5, "disagree": 0}, "on_each_pair's_order": {"agree": 6, "disagree": 2, "too_close_to_tell": 2}, "mean_difference": -0.034, "mean_absolute_difference_as_percent_of_the_mean_size": 10.8, "mean_absolute_difference_in_changes_between_members_as_percent_of_their_mean_size": 134.7}, "rev-vdW-DF2 against r²SCAN+rVV10": {"on_each_member's_sign": {"agree": 5, "disagree": 0}, "on_each_pair's_order": {"agree": 7, "disagree": 2, "too_close_to_tell": 1}, "mean_difference": -0.1, "mean_absolute_difference_as_percent_of_the_mean_size": 12.1, "mean_absolute_difference_in_changes_between_members_as_percent_of_their_mean_size": 124.6}}}, {"quantity": "energy per atom over the bulk metal, in eV", "methods_and_checks": ["Slab DFT in our DFT code, on the lowest flat and heaped clusters that a search with learned potentials and DFT found. Each semilocal method relaxed those, and any hybrid's or VASP's values are single points. A positive binding is a gain. One that breaks or much stretches a bond of the slab counts as reacted, and is used only where no other was found, or where most clusters react. A cluster is heaped if an atom sits on top of others, or stands over 1.2 Å above one and clearly further from the slab, so an upright one counts. Any other is called flat, and can be tilted, puckered or even three-dimensional. Either may be a saddle. This method missed our own marks against measurements. In r²SCAN+rVV10, dimers' binding on metals had a median error of 47% (0.09 eV; always guessing the measured median gives 34%), too strong in 6 of 14, with the right sign in 10 of 11 changes over 0.1 eV. Lone atoms' binding, nearly all on metals, had a median error of 26% (0.53 eV; always guessing the measured median gives 15%), too strong in 21 of 26, with the right sign in 48 of 62 changes over 0.1 eV. Whether the flat cluster of six is the lower gave the observed wetting in 50 of 59 pairs, and wrongly said 'wets' in 9 and 'does not wet' in 0, while guessing that metals alone are wetted gets 50. No nitride, silica or passivated face was among these. The search can miss a form's lowest cluster, and the slab, its mesh or a sheet's cell can be too small. A search of twice the effort from another seed, on 25 random pairs whose surface mostly stays intact, ended over 0.1 eV lower for 8 of 129 structures and as much higher for 1 (by at most 1.2 eV, or 11% of that one's binding against free atoms). It found 6 forms that the first hadn't, and missed 3. With a denser mesh (and a metal one layer thicker) or a wider sheet, the binding per atom of 12 clusters of four against free atoms moved by at most 0.09 eV (2%). Heaped less flat moved by at most 0.11 eV (10% of its mean size), but for one case whose new search missed the lowest heap, by 2.0 eV."], "members": [{"member": "2 atoms", "note": "Its own record lists doubts.", "r²SCAN+rVV10": 2.23, "PBEsol": 2.44, "rev-vdW-DF2": 2.3}, {"member": "3 atoms", "note": "Its own record lists doubts.", "r²SCAN+rVV10": 1.88, "PBEsol": 1.92, "rev-vdW-DF2": 1.79}, {"member": "4 atoms", "note": "Its own record lists doubts.", "r²SCAN+rVV10": 1.69, "PBEsol": 1.71, "rev-vdW-DF2": 1.62}, {"member": "5 atoms", "note": "Its flat form's atoms differ in height by 0.9 Å, so that form isn't a level layer. Its own record lists doubts.", "r²SCAN+rVV10": 1.64, "PBEsol": 1.68, "rev-vdW-DF2": 1.56}, {"member": "6 atoms", "note": "Its flat form's atoms differ in height by 0.9 Å, so that form isn't a level layer. A reacted structure lies 0.4 eV lower in r²SCAN+rVV10. Its own record lists doubts.", "r²SCAN+rVV10": 1.63, "PBEsol": 1.67, "rev-vdW-DF2": 1.56}], "agreement": {"margin": 0.04, "all methods": {"on_each_member's_sign": {"agree": 5, "disagree": 0}, "on_each_pair's_order": {"agree": 7, "disagree": 0, "too_close_to_tell": 3}}, "PBEsol against r²SCAN+rVV10": {"on_each_member's_sign": {"agree": 5, "disagree": 0}, "on_each_pair's_order": {"agree": 7, "disagree": 0, "too_close_to_tell": 3}, "mean_difference": 0.07, "mean_absolute_difference_as_percent_of_the_mean_size": 3.9, "mean_absolute_difference_in_changes_between_members_as_percent_of_their_mean_size": 26.4}, "rev-vdW-DF2 against r²SCAN+rVV10": {"on_each_member's_sign": {"agree": 5, "disagree": 0}, "on_each_pair's_order": {"agree": 9, "disagree": 0, "too_close_to_tell": 1}, "mean_difference": -0.048, "mean_absolute_difference_as_percent_of_the_mean_size": 4.2, "mean_absolute_difference_in_changes_between_members_as_percent_of_their_mean_size": 22.9}}}, {"quantity": "heaped less flat, for the whole cluster (positive if flat is lower), in eV", "methods_and_checks": ["Slab DFT in our DFT code, on the lowest flat and heaped clusters that a search with learned potentials and DFT found. Each semilocal method relaxed those, and any hybrid's or VASP's values are single points. A positive binding is a gain. One that breaks or much stretches a bond of the slab counts as reacted, and is used only where no other was found, or where most clusters react. A cluster is heaped if an atom sits on top of others, or stands over 1.2 Å above one and clearly further from the slab, so an upright one counts. Any other is called flat, and can be tilted, puckered or even three-dimensional. Either may be a saddle. This method missed our own marks against measurements. In r²SCAN+rVV10, dimers' binding on metals had a median error of 47% (0.09 eV; always guessing the measured median gives 34%), too strong in 6 of 14, with the right sign in 10 of 11 changes over 0.1 eV. Lone atoms' binding, nearly all on metals, had a median error of 26% (0.53 eV; always guessing the measured median gives 15%), too strong in 21 of 26, with the right sign in 48 of 62 changes over 0.1 eV. Whether the flat cluster of six is the lower gave the observed wetting in 50 of 59 pairs, and wrongly said 'wets' in 9 and 'does not wet' in 0, while guessing that metals alone are wetted gets 50. No nitride, silica or passivated face was among these. The search can miss a form's lowest cluster, and the slab, its mesh or a sheet's cell can be too small. A search of twice the effort from another seed, on 25 random pairs whose surface mostly stays intact, ended over 0.1 eV lower for 8 of 129 structures and as much higher for 1 (by at most 1.2 eV, or 11% of that one's binding against free atoms). It found 6 forms that the first hadn't, and missed 3. With a denser mesh (and a metal one layer thicker) or a wider sheet, the binding per atom of 12 clusters of four against free atoms moved by at most 0.09 eV (2%). Heaped less flat moved by at most 0.11 eV (10% of its mean size), but for one case whose new search missed the lowest heap, by 2.0 eV."], "members": [{"member": "3 atoms", "note": "Its own record lists doubts.", "r²SCAN+rVV10": -0.43, "PBEsol": -0.61, "rev-vdW-DF2": -0.43}, {"member": "4 atoms", "note": "Its own record lists doubts.", "r²SCAN+rVV10": -0.63, "rev-vdW-DF2": -0.7, "HSE06+D3(BJ)": -0.71}, {"member": "5 atoms", "note": "Its flat form's atoms differ in height by 0.9 Å, so that form isn't a level layer. Its own record lists doubts.", "r²SCAN+rVV10": -0.65, "PBEsol": -0.75, "rev-vdW-DF2": -0.65}, {"member": "6 atoms", "note": "Its flat form's atoms differ in height by 0.9 Å, so that form isn't a level layer. A reacted structure lies 0.4 eV lower in r²SCAN+rVV10. Its own record lists doubts.", "r²SCAN+rVV10": -0.27, "PBEsol": -0.47, "rev-vdW-DF2": -0.36, "HSE06+D3(BJ)": -0.39}], "agreement": {"margin": 0.05, "all methods": {"on_each_member's_sign": {"agree": 4, "disagree": 0}, "on_each_pair's_order": {"agree": 5, "disagree": 0, "too_close_to_tell": 1}}, "rev-vdW-DF2 against r²SCAN+rVV10": {"on_each_member's_sign": {"agree": 4, "disagree": 0}, "on_each_pair's_order": {"agree": 5, "disagree": 0, "too_close_to_tell": 1}, "mean_difference": -0.04, "mean_absolute_difference_as_percent_of_the_mean_size": 8.1, "mean_absolute_difference_in_changes_between_members_as_percent_of_their_mean_size": 25.4}, "PBEsol against r²SCAN+rVV10": {"on_each_member's_sign": {"agree": 3, "disagree": 0}, "on_each_pair's_order": {"agree": 3, "disagree": 0}, "mean_difference": -0.16, "mean_absolute_difference_as_percent_of_the_mean_size": 35.6, "mean_absolute_difference_in_changes_between_members_as_percent_of_their_mean_size": 26.3}, "HSE06+D3(BJ) against r²SCAN+rVV10": {"on_each_member's_sign": {"agree": 2, "disagree": 0}, "on_each_pair's_order": {"agree": 1, "disagree": 0}, "mean_difference": -0.1, "mean_absolute_difference_as_percent_of_the_mean_size": 22.2, "mean_absolute_difference_in_changes_between_members_as_percent_of_their_mean_size": 11.1}}}]}